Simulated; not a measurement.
{"property": "how strain changes a point defect's energies", "host": "zinc-blende GaAs", "formula": "GaAs", "defect": "Se on a site of As", "symbol": "Se_As", "method": "Plane-wave PAW DFT, in a supercell of 256 sites with one k-point away from Γ, Gaussian smearing of 0.01 eV and no symmetry, at 0 K and without vibrations, dispersion or spin–orbit coupling. Each charge starts from its own lowest site, structure and spin, which a search of many sites, rebonded shapes and random moves had found in r²SCAN and HSE06, without strain and with an older build. HSE06 relaxed the atoms to 0.005 eV/Å without strain, and to 0.01 at each strain of the series. DD-r²SCAN and r²SCAN each moved the atoms again, without strain. Each method has its own lattice and elastic constants, and its cutoff's middle is 390 eV in HSE06, 450 eV in DD-r²SCAN and 450 eV in r²SCAN. DD-r²SCAN is a dielectric-dependent global hybrid on r²SCAN, whose 8.6% of exact exchange is the inverse of r²SCAN's optical permittivity. G₀W₀ gives only the slope of the host's gap, on r²SCAN's orbitals and lattice and among 6×6×6 k-points, and warned that its gap or screening isn't converged. Each relaxed cell was searched for lower electronic states. A strained one starts from the unstrained structure and magnetic order, so another form may come lower under strain. Dipoles come from the stress less the perfect supercell's, averaged over the defect's own symmetry. Charged formation energies have Kumagai and Oba's correction, with r²SCAN's static permittivity and its slope in the strain. Their dipoles take the band edge's own slope, in place of the program's estimated offset.", "known_error": "Against measurements, and as a share of their mean size, HSE06 missed the volumes of 12 dopants in Si, Ge, GaAs and diamond by 20% on average, the pressure shifts of 16 levels in Si, Ge, GaAs and InP by 19%, and the traceless dipoles of 6 defects in Si and diamond by 26%, with every clear sign right. Most of those levels' shifts are largely the band's own. No other host was checked, and so no oxide or nitride.", "definitions": "Strain and stress are positive in tension. The conventional cell's a lies along x and its b in the plane of x and y, and tensors are listed as xx, yy, zz, yz, xz and xy. The elastic dipole is minus the formation energy's slope in the strain, with the atoms' chemical potentials fixed. The relaxation volume is that energy's slope in the pressure, where 1 Å³ is 6.24 meV/GPa. It's the crystal's change of volume at a fixed number of sites. An atom's listed neighbours are only its nearest, and may leave out bonds that are over about a tenth longer. A charged defect's values depend on where its electrons go, and have the Fermi level tied to the valence band's top unless they name the conduction band. Where a strain splits either edge, dipoles and slopes take its mean, while the series takes the highest valence state and the lowest conduction one. Under biaxial strain the crystal is a film on the named plane with a free face, and under uniaxial stress a bar along the named direction with free sides, both by linear elasticity.", "notes": [], "host_crystal": {"space_group": "F-43m", "a_b_c_Å": {"HSE06": [5.684, 5.684, 5.684], "DD-r²SCAN": [5.658, 5.658, 5.658], "r²SCAN": [5.668, 5.668, 5.668]}, "volume_per_atom_Å3": {"HSE06": 22.95, "DD-r²SCAN": 22.64, "r²SCAN": 22.76}, "bulk_modulus_GPa": {"HSE06": 72, "DD-r²SCAN": 75, "r²SCAN": 72}, "elastic_constants_in_HSE06_GPa": {"C11": 117, "C12": 50, "C44": 60}, "band_gap_eV": {"HSE06": 1.28, "DD-r²SCAN": 1.4, "r²SCAN": 0.96}, "gap_under_pressure_meV_per_GPa": {"HSE06": 117.0, "DD-r²SCAN": 113.9, "r²SCAN": 110.7, "G₀W₀": 123.9}, "dipole_to_add_per_unit_charge_for_the_conduction_band_in_HSE06_eV": [8.4, 8.4, 8.4, 0.0, 0.0, 0.0]}, "states": [{"charge": 1, "net_spin_μB": 0, "structure_in_HSE06": {"point_group_within_0.04_Å": "-43m", "in_words": "One Se has 4 Ga at 2.57 Å, and lies on a site of As, which in the perfect crystal has 4 neighbours at a mean 2.46 Å.", "nearest_atoms_Å": ["Se 0.00 0.00 0.00", "Ga 1.48 1.48 1.48", "Ga -1.48 1.48 -1.48", "Ga 1.48 -1.48 -1.48", "Ga -1.48 -1.48 1.48"]}, "Bader_charges_and_volumes_in_HSE06": "Se -0.85 e and 31.4 Å³; the perfect host's As -0.82 e and 29.4 Å³; the perfect host's Ga +0.82 e and 16.5 Å³", "elastic_dipole_eV": {"HSE06": [1.8, 1.8, 1.8, 0.0, 0.0, 0.0], "DD-r²SCAN": [1.9, 1.9, 1.9, 0.0, 0.0, 0.0], "r²SCAN": [2.0, 2.0, 2.0, 0.0, 0.0, 0.0]}, "relaxation_volume_Å3": {"HSE06": 4.1, "DD-r²SCAN": 4.1, "r²SCAN": 4.4}, "relaxation_volume_with_the_Fermi_level_at_the_conduction_band_Å3": {"HSE06": 22.9, "DD-r²SCAN": 22.3, "r²SCAN": 22.1}, "slopes_of_the_formation_energy": {"meV_per_%_of_biaxial_strain": {"(0 0 1)": {"HSE06": -21, "DD-r²SCAN": -22, "r²SCAN": -23}}, "meV_per_%_of_strain_under_uniaxial_stress": {"[1 1 0]": {"HSE06": -10, "DD-r²SCAN": -11, "r²SCAN": -11}}}}], "agreement_of_the_methods": "Each of the defect's volumes and slopes has 3 methods. Of the 4 that aren't close to zero, they agree on every sign, and their range is a median 7% of the largest size.", "series_in_HSE06": {"hydrostatic_pressure": {"volume_change_%": [-1.5, 0.0, 1.5], "pressure_GPa": [1.12, 0.0, -1.04], "band_gap_eV": [1.413, 1.285, 1.158], "charge_+1": {"change_in_formation_energy_meV": [28, 0, -27], "the_same_at_the_conduction_band_meV": [156, 0, -153], "mean_distance_from_Se_to_its_4_nearest_Ga_Å": [2.554, 2.57, 2.586]}}, "biaxial_strain_on_(0 0 1)": {"strain_%": [-2.0, -1.0, 0.0, 1.0, 2.0], "stress_GPa": [-2.67, -1.29, 0.0, 1.2, 2.32], "volume_change_per_unit_strain": 1.15, "band_gap_eV": [1.392, 1.342, 1.285, 1.114, 0.947], "rise_of_the_valence_top_beyond_its_mean_slope_meV": [82, 39, 0, 72, 141], "what_spin–orbit_coupling_would_add_to_that_rise_meV": [1, 1, 0, -29, -48], "charge_+1": {"change_in_formation_energy_meV": [119, 58, 0, 50, 93], "the_same_at_the_conduction_band_meV": [226, 116, 0, -121, -244], "mean_distance_from_Se_to_its_4_nearest_Ga_Å": [2.548, 2.559, 2.57, 2.582, 2.594]}}, "uniaxial_stress_along_[1 1 0]": {"strain_%": [-1.0, 0.0, 1.0], "stress_GPa": [-1.25, 0.0, 1.19], "volume_change_per_unit_strain": 0.56, "band_gap_eV": [1.27, 1.285, 1.2], "rise_of_the_valence_top_beyond_its_mean_slope_meV": [59, 0, 34], "what_spin–orbit_coupling_would_add_to_that_rise_meV": [-24, 0, -7], "charge_+1": {"change_in_formation_energy_meV": [69, 0, 24], "the_same_at_the_conduction_band_meV": [54, 0, -61], "mean_distance_from_Se_to_its_4_nearest_Ga_Å": [2.565, 2.57, 2.575]}}}, "run_times": ["HSE06 relaxation and search for lower states of the perfect supercell, in the DFT code (256 atoms): 90 s on one H200.", "HSE06 relaxation and search for lower states, in the DFT code (256 atoms): 112 s on one H100.", "HSE06 relaxations and searches for lower states under strain of the perfect supercell, in the DFT code, 3 runs (256 atoms): 169 to 311 s each on one H200.", "HSE06 relaxations and searches for lower states under strain, in the DFT code (256 atoms): 780 s on one H100.", "DD-r²SCAN relaxation and search for lower states of the perfect supercell, in the DFT code (256 atoms): 122 s on one H200.", "DD-r²SCAN relaxation and search for lower states, in the DFT code (256 atoms): 142 s on one H100.", "r²SCAN relaxation and search for lower states of the perfect supercell, in the DFT code (256 atoms): 281 s on 32 vCPUs (AMD EPYC).", "r²SCAN relaxation and search for lower states, in the DFT code (256 atoms): 522 s on 32 vCPUs (AMD EPYC 9755)."]}